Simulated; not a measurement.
{"subject": "Diffusion of Ti along the coincidence interface of Rh(111) with Ta-terminated WC-type TaN(0001)", "series": ["Solutes and the host's own atoms diffusing along the coincidence interface of Rh(111) with Ta-terminated WC-type TaN(0001), in which the moving element changes", "Diffusion of Ti along interfaces of Rh (fcc), in which the liner or cap changes"], "method": "Plane-wave PAW r²SCAN, at a cutoff of 510 eV, with no spin–orbit coupling, zero-point energy, tunnelling or entropy. The periodic cell has 187 sites and one defect, 10.7 Å from its images. Its size is fixed, as are the atoms at its second interface, 13.3 Å away through the Rh and 10.9 Å on the other side. The perfect crystal's cell has 108 sites, and meshes that are about as dense. A learned potential proposed the defect's forms and the hops between them, some of several atoms at once, from 4.5 Å into the Rh, where heights are negative, to 1.0 Å beyond the interface. The guest wasn't tried on the sites of the TaN or inside that, where it may lie lower. An optimiser of ours then relaxed on r²SCAN's forces the forms that might be lowest, and the forms and saddles of the lowest routes, aiming at 0.03 eV/Å, on 4 k-points and with a Gaussian smearing of 0.25 eV. Those runs had no spin. It passed by those of the host's hops that the potential, corrected by the case's DFT results, put about 0.3 eV or more under their route's top. Hops in which atoms pass from site to site in a ring round the cell were left out. Each relaxed hop was traced from end to end, in steps that move no atom by more than about 1 Å, so a short one may have no points but its ends and its top. No frequencies were calculated. Each energy is a single point on 25 k-points, with a search for lower electronic states, extrapolated from a smearing of 0.15 eV. There the program solves a few k-points and interpolates to the rest, and the search's trials take a coarser mesh. The other methods are such single points on r²SCAN's deciding structures, on 25 k-points, scaled to their own volume of Rh: PBEsol (480 eV, lengths × 0.9943) and RPBE (480 eV, lengths × 1.0142). Lengths, charges and moments are r²SCAN's. A route is a chain of hops that carries Ti on without end, at least partly along the named direction, and its migration barrier is its highest point over that defect's lowest form. A guest and its vacancy or extra atom travel together, within about half the cell's width, so routes on which they part are left out. Each activation energy counts from the lowest state in its own cell, so where the interface binds the mover it can have a higher one than the crystal and still carry more. An activation energy adds the cost of forming that defect from the lowest state of Ti in the same cell, with the host's atoms taken from or given to the perfect crystal.", "known_errors": "In random cases without a gap, a second search, twice as hard and on another potential, changed the easiest direction's value by 0.03 eV on average (2% of the mean value), and by over 0.1 eV in 4 of 32, and the other direction's by 0.02 eV on average (1% of the mean value), and by over 0.1 eV in 3 of 32. In tests, mostly of metals' grain boundaries, a new search in a cell of about twice the area changed the easiest direction's value by 0.15 eV on average (8% of the mean value), and by over 0.1 eV in 7 of 12, and the other direction's by 0.13 eV on average (6% of the mean value), and by over 0.1 eV in 3 of 11. One ordered boundary or interface at 0 K isn't a real one, which is more disordered and has many routes.", "lab_check": "This sort missed its lab check, of activation energies along wires' interfaces. Differences between liners or caps were off by 0.39 eV, or 128% of their measured size. Real liners and caps are often amorphous, and ours are crystals.", "clean_interface": {"method": "r²SCAN", "surface_cells_of_wire_and_partner": [16, 13], "angle_between_their_shortest_lattice_vectors_deg": 13.9, "wire_strain_percent": 0, "partner_principal_strains_percent": [1.5, 1.5], "wire_thickness_A": 13.3, "partner_thickness_A": 10.9, "wire_atoms_in_a_full_layer": 16, "wire_atoms_added_at_the_interface": 0, "wires_outer_layers": [{"atoms": 16, "spacing_from_the_partners_first_layer_A": 2.23}], "pairs_across_the_interface": {"Rh-N": {"shortest_A": 3.6}, "Rh-Ta": {"shortest_A": 2.46, "within_3.74_A": {"pairs_per_nm2": 54.0, "mean_A": 2.97}}}, "work_of_separation_J_m2": 5.8, "work_of_parting_one_layer_within_the_wire_J_m2": 3.48, "found_by": "learned potentials' searches over translations and the number of the wire's atoms, with the lowest forms relaxed in r²SCAN. The orientation and termination were chosen, and the interface was kept sharp."}, "in_the_perfect_crystal": [{"defect": "Ti on a site", "searched": {"PET-MAD": {"starts": 5, "forms": 1}, "r²SCAN": {"forms": 1}}, "forms": [{"form": "A", "Ti": {"neighbours_A": {"Rh": [2.67, 2.67, 2.67, 2.67, 2.67, 2.67, 2.67, 2.68, 2.68, 2.68, 2.68, 2.68]}, "next_atom_beyond_those_A": 3.79, "Voronoi_volume_A3": 13.5, "from_the_nearest_Rh_site_A": 0.0, "Bader_charge_e": 1.56}, "over_the_lowest_form_eV": {"r²SCAN": 0.0}}], "lowest_form_over_the_lowest_state_of_Ti_here_eV": {"r²SCAN": 0.0, "PBEsol": 0.0, "RPBE": 0.0}}, {"defect": "Ti in place of Rh, with one Rh vacancy", "searched": {"PET-MAD": {"starts": 20, "forms": 6, "paths": 15}, "r²SCAN": {"forms": 5, "paths": 3, "further_tops_looked_at": 3}}, "forms": [{"form": "A", "Ti": {"neighbours_A": {"Rh": [2.65, 2.65, 2.65, 2.65, 2.68, 2.68, 2.68, 2.69, 2.7, 2.7, 2.7, 2.74]}, "next_atom_beyond_those_A": 3.75, "Voronoi_volume_A3": 13.6, "from_the_nearest_Rh_site_A": 0.05, "Bader_charge_e": 1.56}, "emptiest_Rh_site_before_it_was_emptied": {"neighbours_A": {"Rh": [2.69, 2.69, 2.69, 2.69, 2.69, 2.69, 2.69, 2.69, 2.69, 2.69, 2.69, 2.69]}, "next_atom_beyond_those_A": 3.8, "Voronoi_volume_A3": 13.7}, "nearest_atom_to_that_site_now_A": 2.64, "Ti_to_that_A": 5.32, "over_the_lowest_form_eV": {"r²SCAN": 0.0}}, {"form": "B", "Ti": {"neighbours_A": {"Rh": [2.67, 2.67, 2.67, 2.67, 2.68, 2.68, 2.68, 2.68, 2.68, 2.68, 2.68, 2.68]}, "next_atom_beyond_those_A": 3.79, "Voronoi_volume_A3": 13.6, "from_the_nearest_Rh_site_A": 0.0, "Bader_charge_e": 1.56}, "emptiest_Rh_site_before_it_was_emptied": {"neighbours_A": {"Rh": [2.69, 2.69, 2.69, 2.69, 2.69, 2.69, 2.69, 2.69, 2.69, 2.69, 2.69, 2.69]}, "next_atom_beyond_those_A": 3.8, "Voronoi_volume_A3": 13.7}, "nearest_atom_to_that_site_now_A": 2.63, "Ti_to_that_A": 7.11, "over_the_lowest_form_eV": {"r²SCAN": 0.05}}, {"form": "C", "Ti": {"neighbours_A": {"Rh": [2.61, 2.62, 2.62, 2.62, 2.67, 2.67, 2.72, 2.72, 2.72, 2.72, 2.76]}, "next_atom_beyond_those_A": 3.69, "Voronoi_volume_A3": 14.6, "from_the_nearest_Rh_site_A": 0.1, "Bader_charge_e": 1.55}, "emptiest_Rh_site_before_it_was_emptied": {"neighbours_A": {"Rh": [2.69, 2.69, 2.69, 2.69, 2.69, 2.69, 2.69, 2.69, 2.69, 2.69, 2.69, 2.69]}, "next_atom_beyond_those_A": 3.8, "Voronoi_volume_A3": 13.7}, "nearest_atom_to_that_site_now_A": 2.59, "Ti_to_that_A": 2.59, "over_the_lowest_form_eV": {"r²SCAN": 0.17}}], "lowest_form_over_the_lowest_state_of_Ti_here_eV": {"r²SCAN": 1.72, "PBEsol": 1.97, "RPBE": 1.62}, "main_hops": [{"hop": 1, "between_forms": ["C", "C"], "atoms_that_move_A": [["Ti", 2.49]], "Ti_at_the_top": {"neighbours_A": {"Rh": [2.4, 2.41, 2.41, 2.41]}, "next_atom_beyond_those_A": 2.93, "Voronoi_volume_A3": 16.9, "Bader_charge_e": 1.55}, "top_over_its_two_ends_eV": {"r²SCAN": [1.1, 1.1]}, "top_over_the_lowest_form_eV": {"r²SCAN": 1.27}}, {"hop": 2, "between_forms": ["C", "C"], "atoms_that_move_A": [["Rh", 2.62]], "Rh_at_the_top": {"neighbours_A": {"Ti": [2.34], "Rh": [2.47, 2.49, 2.57, 2.81, 2.82, 3.02, 3.02]}, "next_atom_beyond_those_A": 3.42, "Voronoi_volume_A3": 17.2, "Bader_charge_e": -0.13}, "top_over_its_two_ends_eV": {"r²SCAN": [1.83, 1.83]}, "top_over_the_lowest_form_eV": {"r²SCAN": 2.0}}], "lowest_route_in_any_direction": {"hops_in_a_repeat": 4, "repeat_A": 2.69, "highest_hop": 2, "migration_barrier_eV": {"r²SCAN": 2.0, "PBEsol": 2.11, "RPBE": 1.84}}}, {"defect": "Ti as an interstitial, or on a site beside an interstitial Rh atom", "not_calculated": "The learned potential put this defect's forms, and any routes that it found, over 1 eV above another's."}], "at_the_interface": [{"defect": "Ti on a site", "searched": {"PET-MAD": {"starts": 28, "forms": 12}, "r²SCAN": {"forms": 6}}, "forms": [{"form": "A", "Ti": {"height_A": -3.34, "neighbours_A": {"Rh": [2.65, 2.66, 2.66, 2.67, 2.67, 2.67, 2.69, 2.69, 2.69, 2.74, 2.74, 2.74]}, "next_atom_beyond_those_A": 3.82, "Voronoi_volume_A3": 13.7, "from_the_nearest_Rh_site_A": 0.04, "Bader_charge_e": 1.54}, "over_the_lowest_form_eV": {"r²SCAN": 0.0}}, {"form": "B", "Ti": {"height_A": -3.36, "neighbours_A": {"Rh": [2.62, 2.63, 2.66, 2.67, 2.67, 2.68, 2.68, 2.69, 2.71, 2.72, 2.78, 2.85]}, "next_atom_beyond_those_A": 3.74, "Voronoi_volume_A3": 13.8, "from_the_nearest_Rh_site_A": 0.03, "Bader_charge_e": 1.54}, "over_the_lowest_form_eV": {"r²SCAN": 0.03}}, {"form": "C", "Ti": {"height_A": -3.36, "neighbours_A": {"Rh": [2.62, 2.64, 2.65, 2.65, 2.66, 2.67, 2.69, 2.7, 2.71, 2.72, 2.75, 2.85]}, "next_atom_beyond_those_A": 3.72, "Voronoi_volume_A3": 13.7, "from_the_nearest_Rh_site_A": 0.03, "Bader_charge_e": 1.54}, "over_the_lowest_form_eV": {"r²SCAN": 0.05}}], "lowest_form_over_the_lowest_state_of_Ti_here_eV": {"r²SCAN": 0.0, "PBEsol": 0.0, "RPBE": 0.0}}, {"defect": "Ti in place of Rh, with one Rh vacancy", "searched": {"PET-MAD": {"starts": 292, "forms": 284, "paths": 638}, "r²SCAN": {"forms": 43, "paths": 23, "further_tops_looked_at": 12}}, "forms": [{"form": "A", "Ti": {"height_A": -3.36, "neighbours_A": {"Rh": [2.62, 2.62, 2.66, 2.66, 2.67, 2.7, 2.7, 2.71, 2.72, 2.73, 2.78, 2.84]}, "next_atom_beyond_those_A": 3.73, "Voronoi_volume_A3": 13.9, "from_the_nearest_Rh_site_A": 0.04, "Bader_charge_e": 1.56}, "emptiest_Rh_site_before_it_was_emptied": {"height_A": -3.44, "neighbours_A": {"Rh": [2.63, 2.63, 2.66, 2.67, 2.68, 2.68, 2.69, 2.7, 2.71, 2.71, 2.73, 2.76]}, "next_atom_beyond_those_A": 3.74, "Voronoi_volume_A3": 13.7}, "nearest_atom_to_that_site_now_A": 2.48, "Ti_to_that_A": 5.33, "over_the_lowest_form_eV": {"r²SCAN": 0.0}}, {"form": "B", "Ti": {"height_A": -3.36, "neighbours_A": {"Rh": [2.64, 2.64, 2.65, 2.67, 2.67, 2.68, 2.69, 2.7, 2.72, 2.72, 2.75, 2.81]}, "next_atom_beyond_those_A": 3.69, "Voronoi_volume_A3": 13.8, "from_the_nearest_Rh_site_A": 0.02, "Bader_charge_e": 1.55}, "emptiest_Rh_site_before_it_was_emptied": {"height_A": -3.44, "neighbours_A": {"Rh": [2.63, 2.63, 2.66, 2.67, 2.68, 2.68, 2.69, 2.7, 2.71, 2.71, 2.73, 2.76]}, "next_atom_beyond_those_A": 3.74, "Voronoi_volume_A3": 13.7}, "nearest_atom_to_that_site_now_A": 2.51, "Ti_to_that_A": 5.37, "over_the_lowest_form_eV": {"r²SCAN": 0.04}}, {"form": "C", "Ti": {"height_A": -3.35, "neighbours_A": {"Rh": [2.62, 2.64, 2.65, 2.67, 2.68, 2.68, 2.69, 2.71, 2.73, 2.74, 2.75, 2.84]}, "next_atom_beyond_those_A": 3.72, "Voronoi_volume_A3": 13.9, "from_the_nearest_Rh_site_A": 0.08, "Bader_charge_e": 1.54}, "emptiest_Rh_site_before_it_was_emptied": {"height_A": -1.27, "neighbours_A": {"Ta": [2.46], "Rh": [2.62, 2.63, 2.64, 2.66, 2.66, 2.68, 2.7, 2.71, 2.72]}, "next_atom_beyond_those_A": 3.44, "Voronoi_volume_A3": 14.2}, "nearest_atom_to_that_site_now_A": 2.29, "Ti_to_that_A": 4.46, "over_the_lowest_form_eV": {"r²SCAN": 0.14}}, {"form": "D", "Ti": {"height_A": -3.36, "neighbours_A": {"Rh": [2.63, 2.63, 2.64, 2.66, 2.69, 2.7, 2.71, 2.71, 2.71, 2.71, 2.86]}, "next_atom_beyond_those_A": 3.73, "Voronoi_volume_A3": 15.0, "from_the_nearest_Rh_site_A": 0.03, "Bader_charge_e": 1.54}, "emptiest_Rh_site_before_it_was_emptied": {"height_A": -3.38, "neighbours_A": {"Rh": [2.65, 2.66, 2.67, 2.68, 2.68, 2.69, 2.69, 2.7, 2.7, 2.73, 2.79, 2.86]}, "next_atom_beyond_those_A": 3.75, "Voronoi_volume_A3": 14.0}, "nearest_atom_to_that_site_now_A": 2.57, "Ti_to_that_A": 2.65, "over_the_lowest_form_eV": {"r²SCAN": 0.46}}, {"form": "E", "Ti": {"height_A": -3.36, "neighbours_A": {"Rh": [2.59, 2.62, 2.63, 2.68, 2.69, 2.69, 2.7, 2.72, 2.75, 2.76, 2.81]}, "next_atom_beyond_those_A": 3.63, "Voronoi_volume_A3": 14.9, "from_the_nearest_Rh_site_A": 0.06, "Bader_charge_e": 1.53}, "emptiest_Rh_site_before_it_was_emptied": {"height_A": -3.38, "neighbours_A": {"Rh": [2.65, 2.66, 2.67, 2.68, 2.68, 2.69, 2.69, 2.7, 2.7, 2.73, 2.79, 2.86]}, "next_atom_beyond_those_A": 3.75, "Voronoi_volume_A3": 14.0}, "nearest_atom_to_that_site_now_A": 2.57, "Ti_to_that_A": 2.61, "over_the_lowest_form_eV": {"r²SCAN": 0.48}}, {"form": "F", "Ti": {"height_A": -3.33, "neighbours_A": {"Rh": [2.64, 2.64, 2.66, 2.66, 2.67, 2.68, 2.69, 2.7, 2.7, 2.71, 2.78, 2.78]}, "next_atom_beyond_those_A": 3.75, "Voronoi_volume_A3": 13.8, "from_the_nearest_Rh_site_A": 0.04, "Bader_charge_e": 1.54}, "emptiest_Rh_site_before_it_was_emptied": {"height_A": -1.13, "neighbours_A": {"Ta": [2.48, 3.06, 3.14], "Rh": [2.61, 2.62, 2.69, 2.7, 2.71, 2.75, 2.76, 2.77, 2.8]}, "next_atom_beyond_those_A": 3.75, "Voronoi_volume_A3": 14.5}, "nearest_atom_to_that_site_now_A": 1.93, "Ti_to_that_A": 4.61, "over_the_lowest_form_eV": {"r²SCAN": 0.52}}, {"form": "G", "Ti": {"height_A": -3.36, "neighbours_A": {"Rh": [2.62, 2.64, 2.64, 2.64, 2.66, 2.68, 2.69, 2.7, 2.76, 2.76, 2.91]}, "next_atom_beyond_those_A": 3.71, "Voronoi_volume_A3": 15.1, "from_the_nearest_Rh_site_A": 0.08, "Bader_charge_e": 1.53}, "emptiest_Rh_site_before_it_was_emptied": {"height_A": -3.36, "neighbours_A": {"Rh": [2.66, 2.67, 2.67, 2.67, 2.68, 2.68, 2.71, 2.71, 2.74, 2.75, 2.75, 2.77]}, "next_atom_beyond_those_A": 3.66, "Voronoi_volume_A3": 14.0}, "nearest_atom_to_that_site_now_A": 2.59, "Ti_to_that_A": 2.59, "over_the_lowest_form_eV": {"r²SCAN": 0.55}}], "lowest_form_over_the_lowest_state_of_Ti_here_eV": {"r²SCAN": 1.26, "PBEsol": 1.5, "RPBE": 1.21}, "main_hops": [{"hop": 1, "between_forms": ["E", "G"], "atoms_that_move_A": [["Ti", 2.53]], "Ti_at_the_top": {"height_A": -3.35, "neighbours_A": {"Rh": [2.4, 2.42, 2.42, 2.48]}, "next_atom_beyond_those_A": 2.95, "Voronoi_volume_A3": 17.3, "Bader_charge_e": 1.53}, "top_over_its_two_ends_eV": {"r²SCAN": [1.04, 0.97]}, "top_over_the_lowest_form_eV": {"r²SCAN": 1.52}}, {"hop": 2, "between_forms": ["one that isn't listed", "one that isn't listed"], "atoms_that_move_A": [["Rh", 2.6]], "Rh_at_the_top": {"height_A": -2.43, "neighbours_A": {"Ti": [2.4], "Rh": [2.45, 2.48, 2.61, 2.8, 2.9, 2.91, 2.93]}, "next_atom_beyond_those_A": 3.37, "Voronoi_volume_A3": 16.7, "Bader_charge_e": -0.22}, "top_over_the_lowest_form_eV": {"r²SCAN": 1.72}}, {"hop": 3, "between_forms": ["one that isn't listed", "one that isn't listed"], "atoms_that_move_A": [["Rh", 2.75], ["Rh", 0.87]], "Rh_at_the_top": {"height_A": -2.27, "neighbours_A": {"Rh": [2.46, 2.49, 2.52, 2.56, 2.67, 2.79, 2.9], "Ti": [2.94]}, "next_atom_beyond_those_A": 3.25, "Voronoi_volume_A3": 16.8, "Bader_charge_e": -0.13}, "top_over_the_lowest_form_eV": {"r²SCAN": 1.75}}, {"hop": 4, "between_forms": ["one that isn't listed", "one that isn't listed"], "atoms_that_move_A": [["Rh", 2.81], ["Rh", 0.81]], "Rh_at_the_top": {"height_A": -2.23, "neighbours_A": {"Rh": [2.45, 2.48, 2.51, 2.53, 2.65, 2.81, 2.82, 2.97]}, "next_atom_beyond_those_A": 3.2, "Voronoi_volume_A3": 16.5, "Bader_charge_e": -0.06}, "top_over_the_lowest_form_eV": {"r²SCAN": 1.75}}, {"hop": 5, "between_forms": ["F", "D"], "atoms_that_move_A": [["Rh", 2.5]], "Rh_at_the_top": {"height_A": -2.26, "neighbours_A": {"Rh": [2.51, 2.52, 2.53, 2.54, 2.87, 2.91, 2.95, 2.95, 3.0]}, "next_atom_beyond_those_A": 3.39, "Voronoi_volume_A3": 17.1, "Bader_charge_e": -0.03}, "top_over_its_two_ends_eV": {"r²SCAN": [1.29, 1.35]}, "top_over_the_lowest_form_eV": {"r²SCAN": 1.81}}], "lowest_route_along_[-101]": {"hops_in_a_repeat": 31, "repeat_A": {"[-101]": 10.75, "[1-21]": 0.0}, "highest_hop": 5, "migration_barrier_eV": {"r²SCAN": 1.81, "PBEsol": 1.85, "RPBE": 1.62}}, "lowest_route_along_[1-21]": {"hops_in_a_repeat": 31, "repeat_A": {"[-101]": 5.37, "[1-21]": 9.31}, "highest_hop": 5, "migration_barrier_eV": {"r²SCAN": 1.81, "PBEsol": 1.85, "RPBE": 1.62}}}, {"defect": "Ti as an interstitial, or on a site beside an interstitial Rh atom", "not_calculated": "The learned potential put this defect's forms, and any routes that it found, over 1 eV above another's."}], "result": {"in the perfect crystal": {"carried_in_r²SCAN_by": "Ti in place of Rh, with one Rh vacancy", "activation_energy_eV": {"r²SCAN": 3.72, "PBEsol": 4.07, "RPBE": 3.46}}, "along [-101]": {"carried_in_r²SCAN_by": "Ti in place of Rh, with one Rh vacancy", "activation_energy_eV": {"r²SCAN": 3.07, "PBEsol": 3.34, "RPBE": 2.84}}, "along [1-21]": {"carried_in_r²SCAN_by": "Ti in place of Rh, with one Rh vacancy", "activation_energy_eV": {"r²SCAN": 3.07, "PBEsol": 3.34, "RPBE": 2.84}}, "segregation_energy_eV_negative_if_bound": {"r²SCAN": 0.19, "PBEsol": 0.13, "RPBE": 0.15}, "easiest_top_over_the_lowest_state_in_the_perfect_crystal_eV": {"r²SCAN": 3.25, "PBEsol": 3.47, "RPBE": 2.98}, "easiest_direction_less_the_perfect_crystal_eV": {"r²SCAN": -0.66, "PBEsol": -0.73, "RPBE": -0.62}, "agreement": "The methods agree on the sign. In r²SCAN, PBEsol and RPBE the activation energy is lower along the interface. They span 0.11 eV, or 15% of the largest.", "with_the_segregation_energy_counted": {"about": "That difference plus the segregation energy is the change in the activation energy of the flux of Ti, while it's dilute and in equilibrium with the perfect crystal. A strongly bound one soon fills its sites, and then gains less.", "easiest_direction_less_the_perfect_crystal_eV": {"r²SCAN": -0.47, "PBEsol": -0.6, "RPBE": -0.48}, "agreement": "The methods agree on the sign. In r²SCAN, PBEsol and RPBE that flux has a lower activation energy along the interface. They span 0.13 eV, or 22% of the largest."}, "log10_rates": {"about": "The common logarithm of (kT/h) exp(−E/kT), per second, with that activation energy as E. The prefactor is assumed, and entropies and correlation are left out, so it may be off by a few powers of ten.", "at_100_C": {"easiest direction": {"r²SCAN": -28.6, "PBEsol": -32.2, "RPBE": -25.5, "spread": 6.7}, "perfect crystal": {"r²SCAN": -37.4, "PBEsol": -42.1, "RPBE": -33.8, "spread": 8.3}}, "at_400_C": {"easiest direction": {"r²SCAN": -9.8, "PBEsol": -11.9, "RPBE": -8.1, "spread": 3.8}, "perfect crystal": {"r²SCAN": -14.7, "PBEsol": -17.3, "RPBE": -12.8, "spread": 4.5}}}}, "structures": {"of": "Ti in place of Rh, with one Rh vacancy, at the interface, relaxed in r²SCAN", "cell_A": [[10.7495, 0.0, 0.0], [-5.3747, 9.3093, 0.0], [-5.3747, 3.1031, 24.1894]], "interface_at_z_A": 12.09, "symbols": "N N N N N N N N N N N N N Ta Ta Ta Ta Ta Ta Ta Ta Ta Ta Ta Ta Ta Rh Rh Rh Rh Rh Rh Rh Rh Rh Rh Rh Rh Rh Rh Rh Rh Ta Ta Ta Ta Ta Ta Ta Ta Ta Ta Ta Ta Ta N N N N N N N N N N N N N Ta Ta Ta Ta Ta Ta Ta Ta Ta Ta Ta Ta Ta N N N N N N N N N N N N N Ta Ta Ta Ta Ta Ta Ta Ta Ta Ta Ta Ta Ta Rh Rh Rh Rh Rh Rh Rh Rh Rh Rh Rh Rh Rh Rh Rh Rh Rh Rh Rh Rh Rh Rh Rh Rh Rh Rh Rh Rh Rh Rh Rh Rh Rh Rh Rh Rh Rh Rh Rh Rh Rh Rh Rh Rh Rh Rh Rh Rh Rh Rh Rh Rh Rh Rh Rh Rh Rh Rh Rh Rh Rh Rh Rh Rh Rh Rh Rh Rh Rh Rh Rh Rh Rh Rh Rh Rh Rh Rh Ti", "lowest_form_A": [[-4.19, 4.28, 20.4], [-6.25, 6.43, 20.37], [3.67, 3.55, 20.37], [2.47, 8.57, 20.37], [1.62, 5.72, 20.35], [0.8, 2.88, 20.37], [0.4, 10.71, 20.4], [-0.43, 7.85, 20.37], [-1.28, 5.03, 20.37], [-7.46, 11.48, 20.4], [-2.5, 10.01, 20.39], [-3.35, 7.15, 20.39], [-5.4, 9.31, 20.39], [-2.53, 3.9, 21.87], [-4.65, 5.93, 21.86], [5.28, 3.03, 21.87], [-6.62, 8.07, 21.86], [3.23, 5.2, 21.83], [-2.97, 11.68, 21.86], [-8.63, 10.22, 21.87], [1.27, 7.37, 21.83], [0.37, 4.59, 21.83], [-5.81, 11.04, 21.86], [-0.8, 9.49, 21.86], [-1.66, 6.72, 21.86], [-3.75, 8.82, 21.84], [0.38, 0.38, 0.05], [-6.38, 5.85, 24.04], [-7.96, 8.1, 24.03], [-3.88, 7.31, 0.05], [3.0, 0.16, 0.05], [-3.61, 5.72, 24.09], [-5.05, 8.05, 24.04], [-6.5, 10.25, 24.09], [0.36, 3.27, 24.04], [-1.03, 5.54, 24.03], [-2.44, 8.08, 24.04], [-3.77, 10.33, 24.04], [3.1, 3.51, 24.03], [1.62, 5.72, 23.97], [0.14, 8.04, 24.04], [-1.14, 10.49, 24.09], [-2.52, 3.88, 13.12], [-4.64, 5.91, 13.2], [5.28, 3.04, 13.2], [-6.62, 8.06, 13.21], [3.24, 5.19, 13.24], [2.42, 2.36, 13.21], [2.11, 10.22, 13.18], [1.27, 7.36, 13.24], [0.37, 4.57, 13.23], [-0.43, 1.7, 13.2], [-0.8, 9.48, 13.2], [-1.67, 6.7, 13.2], [-3.75, 8.81, 13.21], [-4.18, 4.27, 14.65], [4.5, 6.42, 14.7], [3.68, 3.55, 14.7], [2.47, 8.57, 14.69], [1.62, 5.71, 14.72], [0.8, 2.86, 14.69], [0.4, 10.7, 14.66], [-0.43, 7.85, 14.69], [-1.28, 5.01, 14.68], [-2.09, 2.15, 14.65], [-2.5, 10.0, 14.67], [-3.35, 7.14, 14.66], [-5.4, 9.3, 14.67], [-2.52, 3.8, 16.07], [-4.58, 5.94, 16.09], [5.35, 3.08, 16.08], [-6.64, 8.1, 16.09], [3.28, 5.23, 16.1], [2.45, 2.36, 16.09], [2.05, 10.25, 16.08], [1.21, 7.38, 16.1], [0.38, 4.52, 16.1], [-5.82, 10.97, 16.08], [-0.85, 9.52, 16.09], [-1.69, 6.66, 16.09], [-3.75, 8.81, 16.09], [-4.17, 4.28, 17.53], [-6.23, 6.43, 17.53], [3.7, 3.55, 17.53], [2.46, 8.59, 17.53], [1.62, 5.71, 17.53], [0.8, 2.85, 17.53], [0.39, 10.72, 17.53], [-0.44, 7.86, 17.53], [-1.28, 5.0, 17.52], [-7.47, 11.45, 17.52], [-2.51, 10.01, 17.53], [-3.34, 7.14, 17.53], [-5.4, 9.3, 17.53], [-2.52, 3.81, 18.97], [-4.59, 5.95, 18.97], [5.34, 3.08, 18.97], [-6.64, 8.11, 18.97], [3.28, 5.23, 18.96], [-2.92, 11.68, 18.97], [-8.7, 10.26, 18.97], [1.22, 7.39, 18.96], [0.38, 4.53, 18.96], [-5.82, 10.98, 18.97], [-0.85, 9.53, 18.97], [-1.69, 6.67, 18.97], [-3.75, 8.82, 18.97], [-3.76, 8.83, 2.24], [0.29, 1.9, 2.18], [-1.1, 4.2, 2.13], [-2.46, 6.5, 2.17], [-1.01, 8.8, 2.18], [3.0, 1.8, 2.18], [1.63, 4.17, 2.13], [0.27, 6.5, 2.12], [1.66, 8.85, 2.14], [5.68, 1.82, 2.13], [4.31, 4.13, 2.15], [2.96, 6.52, 2.14], [4.33, 8.88, 2.17], [8.35, 1.88, 2.14], [6.96, 4.16, 2.13], [5.6, 6.48, 2.18], [-2.4, 8.04, 4.35], [1.62, 1.09, 4.39], [0.27, 3.43, 4.32], [-1.06, 5.74, 4.34], [0.3, 8.05, 4.35], [4.32, 1.06, 4.36], [2.96, 3.4, 4.35], [1.62, 5.73, 4.33], [2.97, 8.06, 4.36], [7.01, 1.08, 4.34], [5.65, 3.4, 4.31], [4.28, 5.73, 4.35], [-5.11, 8.06, 4.39], [-1.06, 1.1, 4.36], [-2.41, 3.42, 4.33], [-3.77, 5.73, 4.35], [-1.05, 7.31, 6.55], [-2.41, 9.64, 6.56], [1.61, 2.64, 6.58], [0.29, 4.96, 6.54], [1.62, 7.29, 6.56], [0.29, 9.63, 6.54], [4.28, 2.64, 6.53], [2.95, 4.96, 6.56], [4.3, 7.27, 6.56], [2.96, 9.64, 6.58], [7.0, 2.63, 6.52], [5.65, 4.95, 6.51], [-3.74, 7.29, 6.54], [-5.12, 9.62, 6.56], [-1.08, 2.63, 6.54], [-2.39, 4.96, 6.52], [0.27, 6.53, 8.77], [-1.09, 8.91, 8.74], [1.63, 4.17, 8.76], [2.96, 6.52, 8.77], [1.6, 8.85, 8.72], [4.32, 4.21, 8.71], [-5.05, 6.51, 8.74], [4.32, 8.8, 8.73], [5.63, 1.9, 8.67], [-3.71, 4.21, 8.64], [-2.38, 6.55, 8.72], [-3.75, 8.86, 8.73], [0.2, 1.82, 8.73], [-1.04, 4.18, 8.69], [1.62, 5.73, 11.11], [0.16, 8.03, 11.04], [-1.12, 10.52, 10.97], [3.05, 3.54, 11.03], [4.33, 5.83, 11.02], [2.8, 8.08, 11.03], [1.54, 10.41, 10.79], [5.73, 3.48, 10.83], [-3.62, 5.7, 10.95], [-5.07, 8.03, 11.03], [-6.57, 10.3, 10.93], [-2.39, 3.21, 10.69], [-1.01, 5.58, 11.02], [-2.41, 8.12, 11.01], [-3.81, 10.36, 11.02], [0.31, 3.31, 11.0], [2.91, 1.88, 8.73]], "top_of_the_easiest_route_A": [[-4.19, 4.28, 20.4], [-6.25, 6.43, 20.37], [3.67, 3.55, 20.37], [2.47, 8.57, 20.37], [1.62, 5.72, 20.35], [0.8, 2.88, 20.37], [0.4, 10.71, 20.4], [-0.43, 7.85, 20.37], [-1.28, 5.03, 20.37], [-7.46, 11.48, 20.4], [-2.5, 10.01, 20.39], [-3.35, 7.15, 20.39], [-5.4, 9.31, 20.39], [-2.53, 3.9, 21.87], [-4.65, 5.93, 21.86], [5.28, 3.03, 21.87], [-6.62, 8.07, 21.86], [3.23, 5.2, 21.83], [-2.97, 11.68, 21.86], [-8.63, 10.22, 21.87], [1.27, 7.37, 21.83], [0.37, 4.59, 21.83], [-5.81, 11.04, 21.86], [-0.8, 9.49, 21.86], [-1.66, 6.72, 21.86], [-3.75, 8.82, 21.84], [0.38, 0.38, 0.05], [-6.38, 5.85, 24.04], [-7.96, 8.1, 24.03], [-3.88, 7.31, 0.05], [3.0, 0.16, 0.05], [-3.61, 5.72, 24.09], [-5.05, 8.05, 24.04], [-6.5, 10.25, 24.09], [0.36, 3.27, 24.04], [-1.03, 5.54, 24.03], [-2.44, 8.08, 24.04], [-3.77, 10.33, 24.04], [3.1, 3.51, 24.03], [1.62, 5.72, 23.97], [0.14, 8.04, 24.04], [-1.14, 10.49, 24.09], [-2.55, 3.87, 13.18], [-4.6, 5.94, 13.12], [5.32, 3.01, 13.17], [-6.61, 8.06, 13.2], [3.26, 5.2, 13.24], [2.43, 2.38, 13.2], [2.12, 10.19, 13.2], [1.28, 7.37, 13.24], [0.39, 4.57, 13.26], [-0.42, 1.73, 13.2], [-0.8, 9.5, 13.22], [-1.66, 6.7, 13.24], [-3.77, 8.83, 13.23], [-4.18, 4.27, 14.64], [4.54, 6.41, 14.67], [3.7, 3.55, 14.68], [2.48, 8.56, 14.7], [1.64, 5.72, 14.72], [0.81, 2.87, 14.7], [0.41, 10.7, 14.67], [-0.42, 7.85, 14.71], [-1.27, 5.01, 14.69], [-2.08, 2.15, 14.66], [-2.49, 10.01, 14.67], [-3.34, 7.16, 14.68], [-5.4, 9.31, 14.67], [-2.51, 3.81, 16.08], [-4.57, 5.95, 16.07], [5.36, 3.08, 16.08], [-6.63, 8.1, 16.09], [3.29, 5.23, 16.1], [2.46, 2.37, 16.09], [2.06, 10.25, 16.09], [1.23, 7.38, 16.11], [0.39, 4.52, 16.11], [-5.81, 10.97, 16.09], [-0.84, 9.53, 16.1], [-1.68, 6.67, 16.1], [-3.74, 8.82, 16.09], [-4.16, 4.28, 17.52], [-6.22, 6.43, 17.52], [3.7, 3.56, 17.53], [2.47, 8.59, 17.53], [1.63, 5.71, 17.53], [0.8, 2.85, 17.53], [0.4, 10.73, 17.53], [-0.44, 7.86, 17.54], [-1.28, 5.0, 17.53], [-7.47, 11.45, 17.53], [-2.5, 10.01, 17.53], [-3.34, 7.14, 17.53], [-5.4, 9.3, 17.53], [-2.52, 3.81, 18.97], [-4.58, 5.95, 18.97], [5.35, 3.08, 18.97], [-6.64, 8.11, 18.97], [3.28, 5.23, 18.96], [-2.92, 11.68, 18.97], [-8.7, 10.26, 18.98], [1.22, 7.39, 18.96], [0.38, 4.53, 18.96], [-5.81, 10.98, 18.97], [-0.85, 9.53, 18.97], [-1.69, 6.67, 18.97], [-3.75, 8.82, 18.97], [-3.76, 8.83, 2.24], [0.28, 1.9, 2.18], [-1.11, 4.2, 2.13], [-2.48, 6.49, 2.17], [-1.03, 8.79, 2.18], [2.99, 1.8, 2.17], [1.63, 4.18, 2.13], [0.26, 6.49, 2.12], [1.64, 8.84, 2.14], [5.67, 1.82, 2.13], [4.3, 4.13, 2.13], [2.95, 6.51, 2.12], [4.32, 8.88, 2.18], [8.34, 1.88, 2.14], [6.95, 4.16, 2.13], [5.59, 6.48, 2.17], [-2.42, 8.05, 4.38], [1.6, 1.1, 4.36], [0.27, 3.43, 4.34], [-1.08, 5.72, 4.32], [0.27, 8.05, 4.35], [4.3, 1.06, 4.35], [2.94, 3.4, 4.35], [1.61, 5.74, 4.34], [2.95, 8.06, 4.34], [7.0, 1.07, 4.3], [5.62, 3.39, 4.32], [4.27, 5.73, 4.34], [-5.12, 8.06, 4.38], [-1.07, 1.1, 4.36], [-2.42, 3.42, 4.33], [-3.78, 5.73, 4.35], [-1.09, 7.28, 6.58], [-2.44, 9.59, 6.57], [1.58, 2.64, 6.55], [0.26, 4.98, 6.56], [1.58, 7.3, 6.56], [0.23, 9.6, 6.53], [4.26, 2.64, 6.52], [2.93, 4.97, 6.56], [4.27, 7.28, 6.53], [2.93, 9.6, 6.52], [6.97, 2.61, 6.47], [5.64, 4.95, 6.5], [-3.76, 7.26, 6.56], [-5.11, 9.6, 6.56], [-1.08, 2.64, 6.54], [-2.42, 4.98, 6.53], [0.2, 6.55, 8.77], [2.91, 1.85, 8.72], [1.62, 4.19, 8.78], [2.89, 6.55, 8.77], [1.52, 8.88, 8.75], [5.54, 1.83, 8.65], [4.31, 4.19, 8.73], [-5.2, 6.49, 8.66], [4.26, 8.81, 8.72], [8.29, 1.81, 8.66], [-3.77, 4.1, 8.62], [-3.01, 6.17, 9.84], [-3.72, 8.74, 8.77], [0.24, 1.82, 8.74], [-1.07, 4.26, 8.69], [1.66, 5.8, 11.12], [0.2, 8.17, 11.01], [-1.13, 10.62, 10.98], [3.21, 3.64, 11.06], [4.25, 6.06, 11.05], [2.76, 8.23, 11.05], [1.47, 10.7, 10.89], [6.03, 4.18, 11.09], [-4.97, 8.05, 10.98], [-6.53, 10.34, 10.95], [-2.25, 3.42, 10.76], [-0.9, 5.65, 11.14], [-2.36, 8.25, 11.14], [-3.79, 10.41, 11.02], [0.44, 3.37, 11.03], [-1.15, 8.77, 8.72]]}, "run_times": ["search for forms and paths on the learned potential PET-MAD, 20 runs (107 to 187 atoms): 2 to 3,000 s each on 8 vCPUs (AMD EPYC, Intel Xeon).", "search for forms and paths on the learned potential PET-MAD, 2 runs (186 to 188 atoms): 4,919 to 9,440 s each on 16 vCPUs (AMD EPYC, Intel Xeon).", "force constants on the learned potential PET-MAD, from which DFT's optimiser starts, 28 runs (186 to 187 atoms): 55 to 452 s each on 8 vCPUs (AMD EPYC, Intel Xeon).", "r²SCAN relaxations of forms, paths and saddles in the DFT code, 30 runs (186 to 187 atoms): 19 to 183 s each on one H100.", "r²SCAN single point, with a search for lower electronic states, in the DFT code, 21 runs (107 to 187 atoms): 38 to 121 s each on one H100.", "PBEsol stresses of the perfect crystal, for its lattice, in the DFT code (1 atoms): 6 s on 16 vCPUs (AMD EPYC).", "PBEsol single point, with a search for lower electronic states, in the DFT code, 9 runs (107 to 187 atoms): 24 to 59 s each on one H100.", "RPBE stresses of the perfect crystal, for its lattice, in the DFT code (1 atoms): 5 s on 16 vCPUs (AMD EPYC).", "RPBE single point, with a search for lower electronic states, in the DFT code, 9 runs (107 to 187 atoms): 24 to 58 s each on one H100.", "r²SCAN single point, with a search for lower electronic states, in the DFT code (187 atoms): 94 s on one H200.", "PBEsol single point, with a search for lower electronic states, in the DFT code, 2 runs (108 to 187 atoms): 21 to 45 s each on one H200.", "RPBE single point, with a search for lower electronic states, in the DFT code, 2 runs (108 to 187 atoms): 22 to 50 s each on one H200.", "r²SCAN relaxations of forms, paths and saddles in the DFT code, 8 runs (107 to 108 atoms): 411 to 1,270 s each on 8 vCPUs (Intel Xeon).", "r²SCAN single point, with a search for lower electronic states, in the DFT code (108 atoms): 483 s on 16 vCPUs (Intel Xeon 6975P-C).", "PBEsol single point, with a search for lower electronic states, in the DFT code (108 atoms): 128 s on 16 vCPUs (AMD EPYC).", "RPBE single point, with a search for lower electronic states, in the DFT code (108 atoms): 212 s on 16 vCPUs (AMD EPYC)."]}